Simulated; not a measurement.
{"series": "Wet etching by F⁻, with 6 further water molecules: Si–NHSiH₃, with OH or F on the centre", "what_changes": "the number of F groups on the centre", "about": "These values are gathered from the members' own records, and the series may have further members that aren't given here. A pair of members is compared in the methods that have both. The methods disagree on it if two put it in opposite orders, each by more than any stated margin, and it's otherwise too close to tell if one is within that margin. Signs are counted likewise. A percentage is null where the mean size is within the margin. Agreement between methods doesn't show that they're right.", "quantities": [{"quantity": "the free-energy barrier at 25 °C, in kJ/mol, as the largest rise from the separate reactants, their complex or an intermediate", "methods_and_checks": ["Each cluster is a free molecule, whose name gives the bond that breaks after a dash, or as atoms 1 and 2 of its SMILES, and one step's rate isn't a film's etch rate. The functionals' values are def2-TZVPD single points by PySCF 2.15.1, in SMD water unless another continuum is named, on B3LYP-D4's structures, which a learned potential proposed, and with B3LYP-D4's vibrations. Any CCSD(T) is Psi4 1.11's DLPNO, with MP2's correction to the basis limit and ωB97M-V's solvation. The separate reactants are the cluster alone, and the etchant with its waters, each at 1 mol/L but for water, which is pure. Every method's barrier is along the path whose top is the lowest found by ωB97M-V, though it may start from a minimum beside that path, and every method's highest free energy is on that same path, which needn't be the lowest by the other methods. These calculations missed their check against measurements. ωB97M-V's barriers are 13 kJ/mol (17%) off on average for molecules in water, and order 49 of 53 clearly different pairs rightly, but its differences are about as far off as the measured ones are large. Against films' etch rates it's 27 kJ/mol (30%) off for Si, Ge and their compounds, and 44 (54%) too low for metals' oxides. It orders only 24 of 35 clear pairs of films rightly, and wrongly makes nitride faster than silica in dilute HF, and Ge slower than Si in H₂O₂."], "members": [{"member": "Si(OH)₃–NHSiH₃", "note": "Associative.", "ωB97M-V": 66.9, "PBE0-D3(BJ)": 57.0, "r²SCAN-D4": 48.0, "LC-ωPBE-D3(BJ)": 68.7, "ωB97M-V in C-PCM": 54.7}, {"member": "SiF₃–NHSiH₃", "note": "Associative.", "ωB97M-V": 39.8, "PBE0-D3(BJ)": 37.3, "r²SCAN-D4": 33.6, "LC-ωPBE-D3(BJ)": 42.1, "ωB97M-V in C-PCM": 36.0}], "agreement": {"margin": 4.0, "all methods": {"on_each_member's_sign": {"agree": 2, "disagree": 0}, "on_each_pair's_order": {"agree": 1, "disagree": 0}}, "PBE0-D3(BJ) against ωB97M-V": {"on_each_member's_sign": {"agree": 2, "disagree": 0}, "on_each_pair's_order": {"agree": 1, "disagree": 0}, "mean_difference": -6.2, "mean_absolute_difference_as_percent_of_the_mean_size": 11.6, "mean_absolute_difference_in_changes_between_members_as_percent_of_their_mean_size": 27.3}, "r²SCAN-D4 against ωB97M-V": {"on_each_member's_sign": {"agree": 2, "disagree": 0}, "on_each_pair's_order": {"agree": 1, "disagree": 0}, "mean_difference": -12.6, "mean_absolute_difference_as_percent_of_the_mean_size": 23.5, "mean_absolute_difference_in_changes_between_members_as_percent_of_their_mean_size": 46.9}, "LC-ωPBE-D3(BJ) against ωB97M-V": {"on_each_member's_sign": {"agree": 2, "disagree": 0}, "on_each_pair's_order": {"agree": 1, "disagree": 0}, "mean_difference": 2.05, "mean_absolute_difference_as_percent_of_the_mean_size": 3.8, "mean_absolute_difference_in_changes_between_members_as_percent_of_their_mean_size": 1.8}, "ωB97M-V in C-PCM against ωB97M-V": {"on_each_member's_sign": {"agree": 2, "disagree": 0}, "on_each_pair's_order": {"agree": 1, "disagree": 0}, "mean_difference": -8.0, "mean_absolute_difference_as_percent_of_the_mean_size": 15.0, "mean_absolute_difference_in_changes_between_members_as_percent_of_their_mean_size": 31.0}}}, {"quantity": "the path's highest free energy above the separate reactants at 25 °C, in kJ/mol", "methods_and_checks": ["Each cluster is a free molecule, whose name gives the bond that breaks after a dash, or as atoms 1 and 2 of its SMILES, and one step's rate isn't a film's etch rate. The functionals' values are def2-TZVPD single points by PySCF 2.15.1, in SMD water unless another continuum is named, on B3LYP-D4's structures, which a learned potential proposed, and with B3LYP-D4's vibrations. Any CCSD(T) is Psi4 1.11's DLPNO, with MP2's correction to the basis limit and ωB97M-V's solvation. The separate reactants are the cluster alone, and the etchant with its waters, each at 1 mol/L but for water, which is pure. Every method's barrier is along the path whose top is the lowest found by ωB97M-V, though it may start from a minimum beside that path, and every method's highest free energy is on that same path, which needn't be the lowest by the other methods. These calculations missed their check against measurements. ωB97M-V's barriers are 13 kJ/mol (17%) off on average for molecules in water, and order 49 of 53 clearly different pairs rightly, but its differences are about as far off as the measured ones are large. Against films' etch rates it's 27 kJ/mol (30%) off for Si, Ge and their compounds, and 44 (54%) too low for metals' oxides. It orders only 24 of 35 clear pairs of films rightly, and wrongly makes nitride faster than silica in dilute HF, and Ge slower than Si in H₂O₂."], "members": [{"member": "Si(OH)₃–NHSiH₃", "ωB97M-V": 66.9, "PBE0-D3(BJ)": 57.0, "r²SCAN-D4": 48.0, "LC-ωPBE-D3(BJ)": 68.7, "ωB97M-V in C-PCM": 54.7}, {"member": "SiF₃–NHSiH₃", "ωB97M-V": 39.8, "PBE0-D3(BJ)": 37.3, "r²SCAN-D4": 33.6, "LC-ωPBE-D3(BJ)": 42.1, "ωB97M-V in C-PCM": 36.0}], "agreement": {"margin": 4.0, "all methods": {"on_each_member's_sign": {"agree": 2, "disagree": 0}, "on_each_pair's_order": {"agree": 1, "disagree": 0}}, "PBE0-D3(BJ) against ωB97M-V": {"on_each_member's_sign": {"agree": 2, "disagree": 0}, "on_each_pair's_order": {"agree": 1, "disagree": 0}, "mean_difference": -6.2, "mean_absolute_difference_as_percent_of_the_mean_size": 11.6, "mean_absolute_difference_in_changes_between_members_as_percent_of_their_mean_size": 27.3}, "r²SCAN-D4 against ωB97M-V": {"on_each_member's_sign": {"agree": 2, "disagree": 0}, "on_each_pair's_order": {"agree": 1, "disagree": 0}, "mean_difference": -12.6, "mean_absolute_difference_as_percent_of_the_mean_size": 23.5, "mean_absolute_difference_in_changes_between_members_as_percent_of_their_mean_size": 46.9}, "LC-ωPBE-D3(BJ) against ωB97M-V": {"on_each_member's_sign": {"agree": 2, "disagree": 0}, "on_each_pair's_order": {"agree": 1, "disagree": 0}, "mean_difference": 2.05, "mean_absolute_difference_as_percent_of_the_mean_size": 3.8, "mean_absolute_difference_in_changes_between_members_as_percent_of_their_mean_size": 1.8}, "ωB97M-V in C-PCM against ωB97M-V": {"on_each_member's_sign": {"agree": 2, "disagree": 0}, "on_each_pair's_order": {"agree": 1, "disagree": 0}, "mean_difference": -8.0, "mean_absolute_difference_as_percent_of_the_mean_size": 15.0, "mean_absolute_difference_in_changes_between_members_as_percent_of_their_mean_size": 31.0}}}]}